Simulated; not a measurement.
{"reaction": "CH3CH2OH + cyclo[OSiH2OSiH2] → CH3CH2OSiH2OSiH2OH", "site": "cyclo[OSiH2OSiH2] stands for a siloxane ring of two Si. The surface is silica.", "what": "Exchange, which opens the ring. It breaks H–O and Si–O, and makes H–O and Si–O.", "about": "In area-selective deposition, unwanted growth often starts at a few sites or flaws of the surface that should stay bare. This is one first reaction at such a site, of a precursor, a fragment of one, an inhibitor, a co-reactant or a by-product. The second reactant is a small molecule that stands for one site of a surface, and its other groups only cap the bonds that would go on into the solid. It's free in the gas, so it lacks the solid's stiffness, crowding and neighbouring sites, and a cap that bends round and binds can set a value or a trend. Each molecule is taken as a monomer, though some dimerise, as many of Al's do. The entropies and rates are those of two free molecules, so they don't give a chance of sticking to a surface. The reaction was listed by rule, so the same pair may react faster in another way, and its molecules may never have been made. A complex may be held by a cap, and needn't be the lowest. Formulas show which atoms were joined at the start, and no multiple bonds.", "method": {"program": "PySCF 2.15.1, in Gaussian basis sets with density fitting. Elements beyond Kr have scalar-relativistic core potentials, and lighter ones no relativity.", "search": "The learned potential OrbMol-v2 searched each molecule's shapes, conformers and spins. It sought the path from random guesses with the bonds half made, and by drawing the free molecules together, and followed each saddle down on both sides. Isomers of one complex are taken to interconvert freely.", "structures": "The lowest few forms of each molecule and the lowest path's saddles were relaxed in ωB97X-D3(BJ), in def2-TZVP with def2-SVP on C and H. So were that path's intermediates, and the reactants' complex and the deepest one where the potential binds them by over 34 kJ/mol, in one whole spin. That functional also gave the harmonic vibrations (by finite differences), the dipoles, the Mayer bond orders and the Hirshfeld charges, whose free atoms are spherical, spin-restricted Hartree–Fock ones.", "energies": "Single points on those structures in def2-TZVPD, with no counterpoise correction. ωB97M-V is the main method, and each molecule has the spin that is lowest in it. Open shells are unrestricted, and so is a singlet saddle, pair's complex or molecule with a partly filled d shell, where ωB97X-D3(BJ) finds that lower. Those states were tested for stability only in that functional, from which the others start. The d⁰ molecules of Cr, Ru and Os were tested too, unless a doubt says otherwise, but are taken as open shells only where all four functionals prefer that by 8 kJ/mol or more, since exact exchange favours it. Other singlet molecules are restricted and untested. r²SCAN has no exact exchange, and usually puts barriers too low. Spin–orbit coupling is left out, but for the levels of free O, OH and halogen atoms, which are from separate first-order PBE0 runs in our DFT code.", "CCSD(T)": "On restricted Hartree–Fock orbitals with a frozen core, in def2-TZVPP, plus MP2's change on going to def2-QZVPP. It isn't extrapolated to a complete basis. Transition metals' outer s and p shells, and the d shells of Ga to Br and In to I, are correlated in these valence bases with no counterpoise correction, which overbinds their saddles and complexes (by up to 26 kJ/mol, or 39%, in a few tests in MP2).", "thermal_terms": "Ideal gases at 1 bar, of rigid rotors with unscaled harmonic vibrations, each in one conformer. The entropy of modes under about 100 cm⁻¹ is damped by Grimme's formula. All the methods share these terms.", "rates": "Transition-state theory from the free reactants over each saddle, with Eckart's tunnelling. That is in series with their meeting, as hard spheres 5 Å across, and with the products' parting, by detailed balance with such a meeting (or for a single product, with its falling apart at kT/h). They're forward rates, in the limit of high pressure, with any complex in a steady state. An error of 10 kJ/mol changes one eightfold at 300 °C. The shared entropies' error can be tenfold too, and isn't in the spread."}, "known_errors": ["Against measurements on small molecules, ωB97M-V missed three of our five marks. Its reaction enthalpies are off by 7 kJ/mol on average (8%) in 27 cases with no transition metal, which passed, and by 20 (24%) in 14 with one, which missed. Its 16 rates of abstraction are off threefold on average, which passed. Its 12 other rates are off twentyfold, and their changes between like cases by 106%, which missed. The worst are its only two of transition metals: Ti(NMe2)4 with NH3 is ten million times too slow, for no known reason, and Fe(CO)4 with H2, which changes spin, 20,000 times too fast. Its 20 activation energies are off by 7 kJ/mol (42%), which missed. In that order CCSD(T), which lacks that Ti case, is off by 6%, 16%, elevenfold, eightfold and 21%. Four more cases have no calculated rate. Nearly all the rates are of silanes and germanes, and none is of Mo, W, Ru, Rh or Ir, nor of an exchange between centres, a silylation, an addition to an oxo or a transfer of O.", "In 47 random cases with a rate, most of them small, a separate search from other random starts gave one over ten times higher in 1 (2%), by 300,000 times, and over ten times lower in 2.", "DFT refines only the potential's lowest saddle for a stage, unless that fails. ", "No site's model was checked against a measurement on a surface. So a small difference between two sites may be chance."], "molecules": {"CH3CH2OH": {"spin": "singlet", "reacting_bonds": ["H–O 0.96 Å, order 0.98"], "dipole_D": 1.66, "symmetry_number": 1}, "cyclo[OSiH2OSiH2]": {"spin": "singlet", "reacting_bonds": ["Si–O 1.68 Å, order 1.06"], "charges_e": ["Si +0.50"], "dipole_D": 0.0, "symmetry_number": 4}, "CH3CH2OSiH2OSiH2OH": {"spin": "singlet", "reacting_bonds": ["H–O 0.97 Å, order 0.92", "Si–O 1.65 Å, order 1.11"], "charges_e": ["Si +0.47"], "dipole_D": 2.67, "symmetry_number": 1}}, "the_parted_bond_in_the_product": "H–O 2.31 Å, order 0.03", "reaction_enthalpy_at_298_K_kJ_mol": {"ωB97M-V": -129.8, "PW6B95-D3(BJ)": -124.1, "PBE0-D3(BJ)": -128.2, "r²SCAN-D4": -131.4, "CCSD(T)": -130.9, "range": "7.3 kJ/mol, 6% of their mean size", "signs": "agree"}, "of_which_zero_point_kJ_mol": 4.8, "reaction_entropy_at_298_K_J_mol_K": -136.8, "ωB97M-V_reaction_free_energy_at_1_bar_kJ_mol": {"100 °C": -77.6, "200 °C": -62.5, "300 °C": -47.3, "400 °C": -32.2}, "paths": [{"whole_spin": "singlet", "tries": 176, "path": "The lowest found. A lower one may exist.", "stages": [{"saddle_between": "the reactants' complex and the product, by descents on the potential, whose saddle is like this one", "imaginary_mode_cm-1": "458i", "enthalpy_over_the_free_reactants_at_298_K_kJ_mol": {"ωB97M-V": 19.7, "PW6B95-D3(BJ)": 21.3, "PBE0-D3(BJ)": 15.8, "r²SCAN-D4": 11.9, "CCSD(T)": 23.3, "range": "11.4 kJ/mol, 62% of their mean size", "signs": "agree"}, "of_which_zero_point_kJ_mol": 1.5, "entropy_at_298_K_J_mol_K": -164.8, "parting": ["H–O 1.06 Å, order 0.69", "Si–O 2.06 Å, order 0.55"], "forming": ["H–O 1.44 Å, order 0.25", "Si–O 1.83 Å, order 0.70"], "charge_on_the_first_reactants_atoms_e": 0.27, "structure_Å": "C 0.00 0.00 0.00; H 0.21 -0.57 -0.92; H 0.58 0.94 -0.03; H -1.07 0.25 0.01; C 0.38 -0.83 1.21; H -0.18 -1.78 1.26; H 1.45 -1.06 1.23; O 0.11 -0.13 2.45; H -0.80 0.41 2.55; O 0.88 2.82 2.09; Si 0.98 1.39 2.95; H 1.10 1.41 4.42; H 2.29 0.87 2.43; O -1.04 1.73 3.07; Si -0.76 3.11 2.25; H -1.04 4.35 3.03; H -1.41 3.20 0.92"}], "lowest_complexes_found": [{"what": "the reactants' complex", "enthalpy_over_the_free_reactants_at_298_K_kJ_mol": {"ωB97M-V": -32.9, "PW6B95-D3(BJ)": -31.1, "PBE0-D3(BJ)": -31.6, "r²SCAN-D4": -32.8, "range": "1.8 kJ/mol, 6% of their mean size", "signs": "agree"}, "entropy_at_298_K_J_mol_K": -143.0, "parting": ["H–O 0.97 Å, order 0.94", "Si–O 1.70 Å, order 0.98"], "forming": ["H–O 2.13 Å, order 0.02", "Si–O 2.31 Å, order 0.27"], "charge_on_the_first_reactants_atoms_e": 0.18}]}], "rates": {"°C": [100, 200, 300, 400], "log10_rate_constant_cm3_per_molecule_and_s": {"ωB97M-V": [-17.8, -17.1, -16.6, -16.3], "PW6B95-D3(BJ)": [-18.0, -17.3, -16.8, -16.4], "PBE0-D3(BJ)": [-17.2, -16.7, -16.3, -16.0], "r²SCAN-D4": [-16.7, -16.3, -15.9, -15.7], "CCSD(T)": [-18.3, -17.5, -17.0, -16.6], "range": [1.6, 1.2, 1.1, 0.9]}, "ωB97M-V_log10_chance_per_collision": [-8.4, -7.8, -7.3, -7.0], "ωB97M-V_limited_at_300_°C_by": "a saddle", "ωB97M-V_tunnelling_factor_at_the_highest_saddle": [1.1, 1.1, 1.1, 1.0]}, "run_times": ["search over shapes, conformers and spins, with the learned potential OrbMol-v2, 3 runs (8 to 17 atoms): 16 to 75 s each on 4 vCPUs (AMD EPYC, Intel Xeon).", "ωB97X-D3(BJ) relaxations and vibrations, and single points in four functionals, in PySCF (9 atoms): 112 s on 4 vCPUs (Intel Xeon).", "ωB97X-D3(BJ) relaxations and vibrations, and single points in four functionals, in PySCF, 2 runs (8 to 17 atoms): 87 to 824 s each on 8 vCPUs (AMD EPYC).", "search for a reaction's path, with the learned potential OrbMol-v2, 2 runs (17 atoms): 245 to 432 s each on 16 vCPUs (AMD EPYC, Intel Xeon).", "ωB97X-D3(BJ) saddle search and vibrations, and single points in four functionals, in PySCF (17 atoms): 631 s on 8 vCPUs (AMD EPYC).", "ωB97X-D3(BJ) relaxation of a complex, its vibrations, and single points in four functionals, in PySCF (17 atoms): 830 s on 8 vCPUs (AMD EPYC).", "CCSD(T) in a triple-zeta basis, and MP2 in that and a quadruple-zeta one, in PySCF, 2 runs (17 atoms): 1,774 to 2,128 s each on 16 vCPUs (AMD EPYC).", "CCSD(T) in a triple-zeta basis, and MP2 in that and a quadruple-zeta one, in PySCF (9 atoms): 73 s on 4 vCPUs (Intel Xeon).", "CCSD(T) in a triple-zeta basis, and MP2 in that and a quadruple-zeta one, in PySCF (8 atoms): 163 s on 8 vCPUs (AMD EPYC)."]}